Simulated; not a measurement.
{"formula": "Y3Pd4Sn4", "space_group": "Immm", "property": "plasma frequency and Fermi velocity", "method": {"name": "r²SCAN", "program": "The DFT code and BoltzTraP2 26.3.1", "known_error": "In our tests on 28 metals, its plasma frequencies missed the measured ones by 13% in the median and were mostly too high, most of all in the magnets Fe and FeSn, at 1.7 and 2.6 times the measured."}, "notes": ["BoltzTraP2 interpolated the bands from 1208 irreducible k-points. The sums over the Fermi surface are at 300 K, without spin–orbit coupling. The plasma frequency is Drude's, unscreened. All electrons are taken to have one mean free path λ, which isn't calculated. Correlations that make electrons heavier are left out."], "caution": "The crystal's structure or ground state is in some doubt; see the notes after the results.", "values": {"plasma_frequency_eV": 3.61, "rms_fermi_velocity_1e5_m_per_s": 4.99, "resistivity_times_mean_free_path_1e-16_ohm_m2": 20.2, "lowest_plasma_frequency_eV": 2.0, "highest_plasma_frequency_eV": 4.84, "resistivity_times_mean_free_path_along_best_axis_1e-16_ohm_m2": 12.2, "resistivity_times_mean_free_path_along_worst_axis_1e-16_ohm_m2": 62.9}, "structure": {"cell": {"a": 3.69, "b": 4.682, "c": 27.806}, "sites": [["Y", "2a", 0, 0, 0], ["Y", "4j", 0.5, 0, 0.3538], ["Pd", "4i", 0, 0, 0.2624], ["Pd", "4j", 0.5, 0, 0.0949], ["Sn", "4i", 0, 0, 0.4485], ["Sn", "4j", 0.5, 0, 0.1906]], "relaxed_in": "r²SCAN", "starting_structure": "a guess, made by putting other elements into a known structure and scaling its cell"}, "ground_state": {"method": "r²SCAN", "program": "dft", "energy_above_hull_meV_per_atom": 81, "magnetic_order": "none"}, "notes_on_the_results": {"notes": ["The plasma frequency is 4.84 eV along a, 3.41 along b and 2.00 along c, with a root mean square of 3.61. On their own k-mesh, these sums have 0.44 states per eV and atom at the Fermi level.", "The resistivity times λ is 12.2 × 10⁻¹⁶ Ω m² along a, 19.6 along b and 62.9 along c, with a harmonic mean of 20.2.", "The remaining notes are on the crystal's structure and ground state.", "The crystal's relaxation moved far from the starting structure."]}, "run_times": {"this_property": ["r²SCAN single point with band energies, 7 runs (11 atoms, 336 k-points): from 8 s (bands at 70 k-points) to 42 s (bands at 1,208 k-points) on 16 vCPUs, summing to 3.1 min.", "BoltzTraP2, band interpolation and Boltzmann transport, 4 runs (11 atoms, 8 bands): from 4 s (70 irreducible k-points) to 10 s (1,208 irreducible k-points) on 4 vCPUs (AMD EPYC), summing to 23 s.", "Together these used 51 vCPU-minutes."]}}